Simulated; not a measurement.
{"material": "P4/mmm SrNb₄O₆(001) on Fm-3m BaO(100)", "family": "metals on semiconductors and insulators", "design": {"substrate": "BaO", "film": "SrNb4O6", "fit": 1}, "method": "One abrupt interface between two stoichiometric slabs in vacuum, at 0 K, with the film strained to the substrate. Indices are on the axes of each space group's standard setting. Each crystal was relaxed beforehand in r²SCAN+rVV10 in VASP. The learned potential PET-MAD ranked its faces and endings, and with D3 chose the arrangement, and but for magnetic metals and some other magnets set the film's thinning and inner displacements and each slab's far face, which DFT holds as they are. r²SCAN+rVV10 in our DFT code (PAW, 480 eV, dipole correction) relaxed up to 6 Å on each side of the interface, and the same atoms of each slab alone, for up to three pairs of endings. The values are those of the pair with the highest work of separation less the cost of its two cuts, which is the potential's less what the bare slabs gain in DFT. Band edges are those of the unstrained bulk crystals in HSE06, plus any spin–orbit shift from r²SCAN in VASP, lined up by the atoms' potentials in each slab's middle, and followed to the interface along any field there.", "check_against_measurements": {"summary": "The barriers were compared with published measurements on 249 pairs, whatever face was measured and with a pair's two barriers related by its measured gap, and were 0.45 eV off for electrons and 0.53 for holes (root mean square), with the largest misses on wide gaps. Their differences between two substrates under one metal beat predicting none, though for electrons only narrowly without the gaps of over 5 eV, but those between two metals on one substrate didn't: they were 0.44 eV off against 0.38, though 70% of those measured at 0.2 eV or more had the right sign. The works were compared with those of 62 pairs, mostly from liquid drops on ceramics or glass and then raised by 28% (the median by which the solid metals' calculated surface energies exceed their liquids' measured surface tensions), and were 0.76 J/m² too high on average, most of all on nitrides, SiC and diamond, and their differences were worse than predicting none (1.04 against 0.54 J/m²). The dipole is unchecked. Where two metals' barriers were calculated to differ by 0.65 eV or more, the measured difference was typically a third of that, so a ranking of metals is the calculation's, and may not hold in real contacts. The 25 electron barriers that were calculated at 0.6 eV or less, with 1.5 eV or more for holes, were 0.5 eV too low on average. About a fifth of the library was added after this comparison: most of its magnets, ordered alloys and semimetals, every crystal of over 24 atoms, and those with Pr, Nd or a noble gas. Eleven electron barriers with those metals, seven of them Cr's, were then 0.77 eV off, or 0.43 without Cr on BN, which was 2.2 eV too low. Three more were stopped unfinished.", "properties": {"electron barrier": {"bar": "missed, with an error in a change of substrate of 0.63 eV, against a bar of 0.40 and 1.31 for predicting no change", "least_change_taken_as_resolved": "0.65 eV"}, "hole barrier": {"bar": "missed, with an error in a change of substrate of 0.80 eV, against a bar of 0.40 and 1.71 for predicting no change", "least_change_taken_as_resolved": "0.8 eV"}}, "failed": {"a barrier's change between two metals on one substrate": "an error of 0.44 eV, against a bar of 0.40 and 0.38 for predicting no change", "work of separation": "an error in a change of 1.04 J/m², against a bar of 0.45 and 0.54 for predicting no change"}}, "known_limit": "Against measurements of liquid metals on crystals with a gap, this method's works of separation did worse than predicting no change. They are those of ideal, clean faces, and can be many times the measured ones, above all on diamond, SiC and nitrides. Our DFT code often warns that a k-mesh, which is shifted off Γ, lacks the crystal's symmetry. For 107 bulk crystals with that warning, the HSE06 gaps were within 0.1 eV of VASP's. Its effect on the slabs is untested.", "warnings": ["Nothing tests how far the two crystals would react in time, or whether this interface could be grown. Other faces, endings or oxygen contents can give very different values."], "caution": "Some of these results are doubtful; see the notes after them.", "substrate": {"formula": "BaO", "space_group": "Fm-3m", "lattice_lengths_A": [5.516, 5.516, 5.516], "face": "(100)", "cells_in_the_ending": 1, "outer_planes_before_relaxing": "BaO, BaO at 2.8 Å", "on_the_relaxed_bare_face": "each element's outermost atom lies at a depth of 0.0 Å for Ba and 0.1 Å for O", "hse06_gap_eV": 3.23, "r2scan_rvv10_gap_without_spin_orbit_coupling_eV": 2.27, "spin_orbit_coupling_included": true, "bare_ionisation_energy_eV": 4.07, "bare_electron_affinity_eV": 0.84}, "film": {"formula": "SrNb4O6", "space_group": "P4/mmm", "lattice_lengths_A": [4.162, 4.162, 16.19], "face": "(001)", "cells_in_the_ending": 1, "outer_planes_before_relaxing": "NbO₂, Nb₂O at 2.2 Å", "on_the_relaxed_bare_face": "each element's outermost atom lies at a depth of 0.0 Å for O, 0.1 Å for Nb and 9.8 Å for Sr", "note": "The lattice lengths are the unstrained crystal's, and the bare levels the strained film's.", "bare_work_function_eV": 3.35}, "fit": "4 cells of SrNb₄O₆(001) on 5 of BaO(100), with [010] along [01-3], in 76.1 Å² and 158 atoms; the film is strained by +4.8% and +4.8% in the plane and −2.5% along its normal", "values": {"electron_barrier_eV": 0.15, "hole_barrier_eV": 3.07, "work_of_separation_J_per_m2": 1.26, "shortest_distance_across_A": 2.2, "interface_dipole_eV": 2.35}, "standard_errors": {"electron_barrier_eV": 0.2, "hole_barrier_eV": 0.2, "interface_dipole_eV": 0.2}, "definitions": {"electron_barrier_eV": "The substrate's conduction edge less the Fermi level.", "hole_barrier_eV": "The Fermi level less the substrate's valence edge.", "work_of_separation_J_per_m2": "The energy to part the interface into two relaxed slabs, with the film still strained.", "shortest_distance_across_A": "The shortest distance between an atom of the substrate and one of the film.", "interface_dipole_eV": "How far joining raises the film's levels against the substrate's, from where a common vacuum level puts them.", "standard_errors": "Rough allowances for tied endings, a field in a slab, charge in r²SCAN's bands or a semimetal's gap on the k-mesh. They aren't statistical, and leave out the method's own error."}, "search": ["the learned potential PET-MAD, with D3's dispersion, relaxed 30 placings of 2 pairs of endings, and has a work of separation of 1.54 J/m² for this one", "BaO ends, before relaxing and in one cell of its face, in BaO, BaO at 2.8 Å", "SrNb₄O₆ ends, before relaxing and in one cell of its face, in NbO₂, Nb₂O at 2.2 Å"], "other_endings": ["in the same DFT with SrNb₄O₆ ending in SrO, NbO₂ at 2.0 Å, which ranks 0.60 J/m² behind: electron barrier 0.01 eV, hole barrier 3.21 eV, dipole +0.33 eV and work of separation 0.61 J/m², with a bare work function of 1.18 eV for SrNb₄O₆ and O–Ba nearest across (its joined cell's furthest atom, of O, moved 0.91 Å; less sure, for charge in r²SCAN's own bands)"], "bonding": "shortest distance across 2.20 Å (Nb–O, the film's atom first); contacts within 1.17 times their covalent radii and 0.7 Å of both atoms' shortest: Nb–O 5.3 per nm² at 2.20 Å, O–Ba 10.5 per nm² at 2.58–2.81 Å", "structure": {"cell_A": [[3.901, 7.801, 0.0], [-7.801, 3.901, 0.0], [0.0, 0.0, 48.0]], "symbols": "Ba O Ba O Ba O Ba O Ba O Ba O Ba O Ba O Ba O Ba O Ba O Ba O Ba O Ba O Ba O Ba O Ba O Ba O Ba O Ba O Ba O Ba O Ba O Ba O Ba O Ba O Ba O Ba O Ba O Ba O Ba O Ba O Ba O Ba O Ba O Sr O Nb O O O Sr O O Nb Nb Nb O Nb O O O Nb Nb Nb O O Sr O Nb O O O Sr O O Nb Nb Nb O Nb O O O Nb Nb Nb O O Sr O Nb O O O Sr O O Nb Nb Nb O Nb O O O Nb Nb Nb O O Sr O Nb O O O Sr O O Nb Nb Nb O Nb O O O Nb Nb Nb O O", "substrate_atoms": 70, "positions_from_the_learned_potential_A": [[-3.9, 7.8, 7.43], [-1.96, 5.84, 7.57], [-1.95, 5.85, 10.16], [-3.91, 7.81, 10.1], [-3.9, 7.8, 12.94], [-1.95, 5.85, 12.94], [-1.95, 5.85, 15.7], [-3.9, 7.8, 15.7], [-3.9, 7.8, 18.46], [-1.95, 5.85, 18.46], [-1.96, 5.78, 21.13], [-3.8, 7.8, 21.26], [-3.86, 3.91, 24.82], [-1.33, 5.07, 24.69], [-3.9, 11.7, 7.43], [-1.96, 9.74, 7.57], [-1.95, 9.76, 10.16], [-0.01, 0.0, 10.1], [-3.9, 11.7, 12.94], [-1.95, 9.75, 12.94], [-1.95, 9.75, 15.7], [-3.9, 11.7, 15.7], [-3.9, 11.7, 18.46], [-1.95, 9.75, 18.46], [-1.93, 9.83, 21.13], [0.02, 0.1, 21.28], [-3.67, 8.36, 24.0], [-2.5, 10.54, 24.69], [-0.0, 3.9, 7.43], [-5.86, 5.84, 7.57], [-5.85, 5.85, 10.16], [-0.01, 3.9, 10.1], [-0.0, 3.9, 12.94], [-5.85, 5.85, 12.94], [-5.85, 5.85, 15.7], [-0.0, 3.9, 15.7], [-0.0, 3.9, 18.46], [-5.85, 5.85, 18.46], [-5.76, 5.83, 21.15], [-0.01, 3.81, 21.28], [3.37, 8.01, 24.0], [-5.03, 6.42, 24.61], [-0.0, 7.8, 7.43], [1.95, 5.84, 7.57], [1.95, 5.85, 10.16], [-0.01, 7.81, 10.1], [-0.0, 7.8, 12.94], [1.95, 5.85, 12.94], [1.95, 5.85, 15.7], [-0.0, 7.8, 15.7], [-0.0, 7.8, 18.46], [1.95, 5.85, 18.46], [1.95, 5.85, 21.1], [-0.1, 7.81, 21.27], [0.56, 3.67, 24.01], [1.96, 5.85, 23.62], [-3.9, 3.9, 7.43], [-1.96, 1.94, 7.57], [-1.95, 1.95, 10.16], [-3.91, 3.9, 10.1], [-3.9, 3.9, 12.94], [-1.95, 1.95, 12.94], [-1.95, 1.95, 15.7], [-3.9, 3.9, 15.7], [-3.9, 3.9, 18.46], [-1.95, 1.95, 18.46], [-2.03, 1.97, 21.18], [-3.89, 3.9, 21.16], [-0.2, 7.26, 24.01], [-2.7, 1.4, 24.59], [-3.61, 4.1, 40.18], [-1.18, 4.72, 40.57], [-0.77, 4.99, 38.73], [-2.84, 6.03, 38.74], [-1.85, 2.88, 38.72], [-1.09, 4.81, 36.85], [-3.76, 3.95, 36.48], [-2.88, 5.88, 34.98], [-1.9, 2.91, 34.98], [-0.94, 4.88, 34.76], [-2.85, 5.84, 32.88], [-1.89, 2.98, 32.88], [-3.86, 3.91, 32.84], [-0.92, 4.89, 30.83], [-2.88, 5.87, 30.8], [-1.9, 2.93, 30.81], [-3.86, 3.91, 28.79], [-2.95, 5.89, 28.7], [-1.94, 2.87, 28.7], [-1.04, 4.97, 26.73], [-2.98, 5.84, 26.66], [-1.93, 3.04, 26.68], [-1.66, 8.0, 40.18], [0.77, 8.62, 40.57], [1.18, 8.89, 38.73], [-0.89, 9.93, 38.74], [0.11, 6.78, 38.72], [0.86, 8.71, 36.85], [-1.81, 7.85, 36.48], [-0.93, 9.78, 34.98], [0.05, 6.81, 34.98], [1.01, 8.78, 34.76], [-0.9, 9.74, 32.88], [0.06, 6.88, 32.88], [-1.91, 7.81, 32.84], [1.03, 8.76, 30.72], [-0.94, 9.76, 30.8], [0.05, 6.82, 30.78], [-1.91, 7.81, 28.75], [-0.86, 9.72, 28.69], [0.08, 6.92, 28.63], [1.09, 8.88, 26.7], [-0.84, 9.78, 26.66], [0.03, 6.9, 26.6], [0.29, 2.15, 40.18], [-5.08, 6.67, 40.57], [-4.67, 6.94, 38.73], [1.06, 4.08, 38.74], [-5.75, 4.83, 38.72], [-4.99, 6.76, 36.85], [0.14, 2.0, 36.48], [1.02, 3.93, 34.98], [-5.8, 4.86, 34.98], [-4.84, 6.83, 34.76], [1.05, 3.89, 32.88], [-5.79, 4.93, 32.88], [0.04, 1.96, 32.84], [-4.85, 6.85, 30.73], [1.02, 3.93, 30.78], [-5.82, 4.88, 30.81], [0.04, 1.96, 28.76], [1.08, 3.87, 28.64], [-5.78, 4.96, 28.71], [-4.91, 6.74, 26.71], [0.93, 3.91, 26.61], [-5.79, 4.78, 26.68], [2.24, 6.05, 40.18], [-3.13, 10.57, 40.57], [-2.72, 10.84, 38.73], [3.01, 7.98, 38.74], [-3.8, 8.73, 38.72], [-3.04, 10.66, 36.85], [2.09, 5.9, 36.48], [2.97, 7.83, 34.98], [-3.85, 8.76, 34.98], [-2.89, 10.73, 34.76], [3.0, 7.79, 32.88], [-3.84, 8.83, 32.88], [2.0, 5.86, 32.84], [-2.9, 10.72, 30.83], [2.97, 7.8, 30.78], [-3.87, 8.79, 30.78], [1.99, 5.86, 28.71], [2.91, 7.83, 28.64], [-3.9, 8.72, 28.63], [-2.79, 10.65, 26.72], [3.05, 7.81, 26.61], [-3.85, 8.72, 26.6]], "relaxed_positions_A": [[-3.9, 7.8, 7.43], [-1.96, 5.84, 7.57], [-1.95, 5.85, 10.16], [-3.91, 7.81, 10.1], [-3.9, 7.8, 12.94], [-1.95, 5.85, 12.94], [-1.95, 5.85, 15.7], [-3.9, 7.8, 15.7], [-3.9, 7.8, 18.46], [-1.95, 5.85, 18.46], [-1.96, 5.77, 21.23], [-3.8, 7.79, 21.16], [-3.89, 3.9, 24.69], [-1.45, 5.19, 24.41], [-3.9, 11.7, 7.43], [-1.96, 9.74, 7.57], [-1.95, 9.76, 10.16], [-0.01, 0.0, 10.1], [-3.9, 11.7, 12.94], [-1.95, 9.75, 12.94], [-1.95, 9.75, 15.7], [-3.9, 11.7, 15.7], [-3.9, 11.7, 18.46], [-1.95, 9.75, 18.46], [-1.93, 9.83, 21.22], [0.02, 0.1, 21.16], [-3.69, 8.24, 23.95], [-2.42, 10.41, 24.41], [-0.0, 3.9, 7.43], [-5.86, 5.84, 7.57], [-5.85, 5.85, 10.16], [-0.01, 3.9, 10.1], [0.0, 3.9, 12.94], [-5.85, 5.85, 12.94], [-5.85, 5.85, 15.7], [0.0, 3.9, 15.7], [0.0, 3.9, 18.46], [-5.85, 5.85, 18.46], [-5.77, 5.84, 21.22], [-0.01, 3.8, 21.16], [3.46, 8.0, 23.95], [-5.18, 6.34, 24.41], [-0.0, 7.8, 7.43], [1.95, 5.84, 7.57], [1.95, 5.85, 10.16], [-0.01, 7.81, 10.1], [0.0, 7.8, 12.94], [1.95, 5.85, 12.94], [1.95, 5.85, 15.7], [0.0, 7.8, 15.7], [0.0, 7.8, 18.46], [1.95, 5.85, 18.46], [1.94, 5.85, 21.09], [-0.1, 7.82, 21.16], [0.44, 3.68, 23.96], [1.95, 5.85, 23.57], [-3.9, 3.9, 7.43], [-1.96, 1.94, 7.57], [-1.95, 1.95, 10.16], [-3.91, 3.9, 10.1], [-3.9, 3.9, 12.94], [-1.95, 1.95, 12.94], [-1.95, 1.95, 15.7], [-3.9, 3.9, 15.7], [-3.9, 3.9, 18.46], [-1.95, 1.95, 18.46], [-2.03, 1.96, 21.22], [-3.9, 3.9, 21.1], [-0.21, 7.38, 23.96], [-2.6, 1.46, 24.41], [-3.65, 4.09, 40.01], [-1.22, 4.71, 40.4], [-0.81, 4.98, 38.56], [-2.88, 6.02, 38.57], [-1.89, 2.86, 38.55], [-1.13, 4.8, 36.68], [-3.8, 3.94, 36.31], [-2.92, 5.87, 34.81], [-1.94, 2.9, 34.81], [-0.98, 4.87, 34.59], [-2.89, 5.83, 32.71], [-1.93, 2.96, 32.71], [-3.9, 3.9, 32.67], [-0.96, 4.9, 30.63], [-2.92, 5.88, 30.64], [-1.92, 2.92, 30.64], [-3.88, 3.9, 28.62], [-2.9, 5.86, 28.55], [-1.92, 2.94, 28.55], [-1.08, 5.02, 26.57], [-3.02, 5.85, 26.52], [-1.94, 3.05, 26.52], [-1.7, 7.99, 40.01], [0.73, 8.61, 40.4], [1.14, 8.88, 38.56], [-0.93, 9.92, 38.57], [0.06, 6.76, 38.55], [0.82, 8.7, 36.68], [-1.85, 7.84, 36.31], [-0.97, 9.77, 34.81], [0.01, 6.8, 34.81], [0.97, 8.77, 34.59], [-0.94, 9.73, 32.71], [0.02, 6.86, 32.71], [-1.95, 7.8, 32.67], [1.01, 8.77, 30.63], [-0.95, 9.76, 30.64], [0.03, 6.83, 30.63], [-1.93, 7.8, 28.6], [-0.95, 9.74, 28.55], [0.03, 6.84, 28.5], [1.13, 8.9, 26.57], [-0.84, 9.77, 26.52], [0.02, 6.91, 26.48], [0.25, 2.14, 40.01], [-5.12, 6.66, 40.4], [-4.71, 6.93, 38.56], [1.02, 4.07, 38.57], [-5.79, 4.81, 38.55], [-5.03, 6.75, 36.68], [0.1, 1.99, 36.31], [0.98, 3.92, 34.81], [-5.84, 4.85, 34.81], [-4.88, 6.82, 34.59], [1.01, 3.88, 32.71], [-5.83, 4.91, 32.71], [0.0, 1.94, 32.67], [-4.9, 6.83, 30.63], [0.98, 3.93, 30.63], [-5.84, 4.85, 30.64], [0.02, 1.95, 28.6], [0.99, 3.9, 28.5], [-5.84, 4.88, 28.55], [-5.0, 6.71, 26.57], [0.92, 3.9, 26.48], [-5.82, 4.76, 26.52], [2.2, 6.04, 40.01], [-3.17, 10.56, 40.4], [-2.76, 10.83, 38.56], [2.97, 7.97, 38.57], [-3.84, 8.71, 38.55], [-3.08, 10.65, 36.68], [2.05, 5.89, 36.31], [2.93, 7.82, 34.81], [-3.89, 8.75, 34.81], [-2.93, 10.72, 34.59], [2.96, 7.78, 32.71], [-3.88, 8.81, 32.71], [1.95, 5.85, 32.67], [-2.93, 10.69, 30.62], [2.95, 7.81, 30.63], [-3.89, 8.75, 30.63], [1.97, 5.85, 28.56], [2.96, 7.79, 28.5], [-3.88, 8.79, 28.5], [-2.79, 10.59, 26.57], [3.02, 7.81, 26.48], [-3.88, 8.7, 26.48]], "largest_force_eV_per_A": 0.075}, "notes_on_the_results": {"warnings": ["The Fermi level has reached r²SCAN's own conduction band, whose carriers hold it back, so the barriers are less sure. The edges are read just behind the relaxed atoms."]}, "run_times": ["structure search with the learned potential PET-MAD and D3 (158 atoms): 886 s on 16 vCPUs (AMD EPYC).", "r²SCAN+rVV10 potentials and edges of a bulk crystal in our DFT code (2 atoms): 4 s on 16 vCPUs (AMD EPYC).", "HSE06 band edges of a bulk crystal in our DFT code (2 atoms): 5 s on 16 vCPUs (AMD EPYC).", "r²SCAN+rVV10 relaxation of a slab in our DFT code, 2 runs (88 to 158 atoms): 339 to 3,618 s each on 16 vCPUs (AMD EPYC).", "r²SCAN+rVV10 relaxation of a slab in our DFT code, 4 runs (70 to 158 atoms): 39 to 523 s each on 16 vCPUs (AMD EPYC, Intel Xeon).", "r²SCAN+rVV10 single point of a slab in our DFT code, 5 runs (70 to 158 atoms): 31 to 425 s each on 16 vCPUs (AMD EPYC)."]}